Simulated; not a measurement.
{"formula": "Fr2PbF4", "space_group": "I4/mmm", "property": "Bader charges", "method": {"name": "r²SCAN, with Bader's analysis of the density", "program": "our DFT code", "known_error": "In our tests on over 100 crystals, our DFT code's and VASP's mean charges of an element differed by 0.01 e in the median, and by about 0.3 e at most, in perchlorates, where our DFT code's match a calculation with all the electrons."}, "notes": ["A Bader charge is not an oxidation state: in a salt it's usually smaller, and in an alloy it also counts how the atoms share the space.", "Our own script averages the atoms' charges, and gives any maximum of the density on a bond between two like atoms of a non-metal or metalloid to those atoms.", "The values leave out spin–orbit coupling.", "The remaining notes are on the crystal's structure and ground state.", "Nearly all the compounds of Fr from which the hull is built are copies of like elements' compounds, so a missing competing phase is likelier than usual.", "Without spin–orbit coupling, the gap in r²SCAN of a halide of Tl or Pb is typically about 10% too narrow.", "With spin–orbit coupling a gap in r²SCAN is usually too narrow, so it needn't be nearer the real one than the gap without."], "structure": {"cell": {"a": 4.838, "c": 15.285}, "sites": [["Fr", "4e", 0, 0, 0.3526], ["Pb", "2a", 0, 0, 0], ["F", "4c", 0, 0.5, 0], ["F", "4e", 0, 0, 0.1592]], "relaxed_in": "r²SCAN", "starting_structure": "a guess, made by putting other elements into another crystal's structure, with its cell estimated from like compounds, by learned potentials and a fit to DFT's volumes"}, "values": {"mean_charges_e": {"Fr": 0.92, "Pb": 1.56, "F": -0.85}, "mean_basin_volumes_Å3": {"Fr": 41.9, "Pb": 20.6, "F": 17.9}}, "ground_state": {"method": "r²SCAN", "program": "our DFT code", "energy_above_hull_meV_per_atom": 3, "magnetic_order": "none"}, "run_times": {"this_property": ["Our DFT code, r²SCAN single point with Bader charges (7 atoms, 243 k-points): 13 s on 4 vCPUs (Intel Xeon)."]}}